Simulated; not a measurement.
{"formula": "Mg3MnN3", "space_group": "Cmcm", "property": "orbital make-up of the electronic states", "method": {"name": "r²SCAN, with Löwdin's projections of the states", "program": "our DFT code", "known_error": "In our tests on 61 crystals, our DFT code and VASP agreed within 0.05 eV on a centre and 1 point on a share nine times in ten, but another choice of orbitals often changes a share by 10 to 60% of itself, and typically moves a centre by 0.1 eV, or by 0.3 for an early metal's d and 0.7 for a metal's p."}, "notes": ["Our DFT code projects the states on free atoms' orbitals, made orthogonal by Löwdin's method, and our own script averages over energy, so counts and shares are approximate.", "A shell's centre is the mean energy of the middle 80% of its filled states, over all its element's atoms, and its marks are the means around their 10% and 90% points. Its count includes its share of the bonds, so a formally empty shell has one too.", "What a shell has below the lowest energy that is counted, as in the 2s bands of N, O and F, is left out, so its count can be short.", "Energies are from the valence-band top, and states are counted down to −12 eV. A shell may have gaps between its marks, so its centre is a mean and needn't be a level. Weight in a distant band can pull a mark far out, and the centre too.", "The shares of the highest filled and the lowest empty state are means over any states that are degenerate with them. Those within 0.3 eV can differ, since a flatter band nearby can outweigh that state.", "The rest of the states lies in shells that aren't named, such as most elements' outer s, or in no orbital, as between the atoms. Most metals' empty p shells aren't projected on, so their neighbours' counts and shares take in part of that weight.", "The remaining notes are on the crystal's structure and ground state.", "r²SCAN can choose the wrong magnetic order, or give one to a crystal that really has none."], "caution": "The crystal's structure or ground state is in some doubt; see the notes after the results.", "values": {"filled_shells": {"Mn 3d": {"electrons_per_atom": 5.4, "centre_eV": -2.88, "lower_mark_eV": -5.5, "upper_mark_eV": -0.5}, "N 2p": {"electrons_per_atom": 4.7, "centre_eV": -3.63, "lower_mark_eV": -5.6, "upper_mark_eV": -1.5}}, "shares_within_0.3_eV_of_the_valence_band_top_percent": {"Mn 3d": 54, "N 2p": 37, "the rest": 9}, "shares_within_0.3_eV_of_the_conduction_band_bottom_percent": {"Mn 3d": 45, "N 2p": 37, "the rest": 18}, "shares_of_the_highest_filled_state_percent": {"Mn 3d": 70, "N 2p": 15, "the rest": 15}, "shares_of_the_lowest_empty_state_percent": {"Mn 3d": 48, "N 2p": 33, "the rest": 18}}, "structure": {"cell": {"a": 7.752, "b": 9.628, "c": 4.32}, "sites": [["Mg", "4c", 0, 0.1055, 0.25], ["Mg", "8g", 0.2221, 0.3899, 0.25], ["Mn", "4c", 0, 0.6962, 0.25], ["N", "4c", 0, 0.8815, 0.25], ["N", "8g", 0.204, 0.617, 0.25]], "relaxed_in": "r²SCAN", "starting_structure": "a guess, made by putting other elements into another crystal's structure, and relaxing or resizing it with learned potentials"}, "ground_state": {"method": "r²SCAN", "program": "our DFT code", "energy_above_hull_meV_per_atom": 83, "magnetic_order": "antiferromagnetic"}, "notes_on_the_results": {"notes": ["The remaining notes are on the crystal's structure and ground state.", "Learned potentials relaxed some other structures of this formula and put them higher, and DFT didn't calculate them, so one may still be lower.", "Without a U, the gap in r²SCAN of a compound with moments on an open d shell can be several times too narrow."]}, "run_times": {"this_property": ["Our DFT code, r²SCAN single point with density of states (14 atoms, 96 k-points, 1,053-point k-mesh for the density of states, spin-polarised): 53 s on 16 vCPUs (AMD EPYC)."]}}